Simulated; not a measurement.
{"material": "Pnma Ni₂Ge(001) on Pca2₁ ZrO₂(210)", "family": "metals on semiconductors and insulators", "design": {"substrate": "ZrO2 Pca2_1", "film": "Ni2Ge", "fit": 1}, "method": "One abrupt interface between two stoichiometric slabs in vacuum, at 0 K, with the film strained to the substrate. Indices are on the axes of each space group's standard setting. Each crystal was relaxed beforehand in r²SCAN+rVV10 in VASP. The learned potential PET-MAD ranked its faces and endings, and with D3 chose the arrangement, and but for magnetic metals and some other magnets set the film's thinning and inner displacements and each slab's far face, which DFT holds as they are. r²SCAN+rVV10 in our DFT code (PAW, 480 eV, dipole correction) relaxed up to 6 Å on each side of the interface, and the same atoms of each slab alone, for up to three pairs of endings. The values are those of the pair with the highest work of separation less the cost of its two cuts, which is the potential's less what the bare slabs gain in DFT. Band edges are those of the unstrained bulk crystals in HSE06, plus any spin–orbit shift from r²SCAN in VASP, lined up by the atoms' potentials in each slab's middle, and followed to the interface along any field there.", "check_against_measurements": {"summary": "The barriers were compared with published measurements on 249 pairs, whatever face was measured and with a pair's two barriers related by its measured gap, and were 0.45 eV off for electrons and 0.53 for holes (root mean square), with the largest misses on wide gaps. Their differences between two substrates under one metal beat predicting none, though for electrons only narrowly without the gaps of over 5 eV, but those between two metals on one substrate didn't: they were 0.44 eV off against 0.38, though 70% of those measured at 0.2 eV or more had the right sign. The works were compared with those of 62 pairs, mostly from liquid drops on ceramics or glass and then raised by 28% (the median by which the solid metals' calculated surface energies exceed their liquids' measured surface tensions), and were 0.76 J/m² too high on average, most of all on nitrides, SiC and diamond, and their differences were worse than predicting none (1.04 against 0.54 J/m²). The dipole is unchecked. Where two metals' barriers were calculated to differ by 0.65 eV or more, the measured difference was typically a third of that, so a ranking of metals is the calculation's, and may not hold in real contacts. The 25 electron barriers that were calculated at 0.6 eV or less, with 1.5 eV or more for holes, were 0.5 eV too low on average. About a fifth of the library was added after this comparison: most of its magnets, ordered alloys and semimetals, every crystal of over 24 atoms, and those with Pr, Nd or a noble gas. Eleven electron barriers with those metals, seven of them Cr's, were then 0.77 eV off, or 0.43 without Cr on BN, which was 2.2 eV too low. Three more were stopped unfinished.", "properties": {"electron barrier": {"bar": "missed, with an error in a change of substrate of 0.63 eV, against a bar of 0.40 and 1.31 for predicting no change", "least_change_taken_as_resolved": "0.65 eV"}, "hole barrier": {"bar": "missed, with an error in a change of substrate of 0.80 eV, against a bar of 0.40 and 1.71 for predicting no change", "least_change_taken_as_resolved": "0.8 eV"}}, "failed": {"a barrier's change between two metals on one substrate": "an error of 0.44 eV, against a bar of 0.40 and 0.38 for predicting no change", "work of separation": "an error in a change of 1.04 J/m², against a bar of 0.45 and 0.54 for predicting no change"}}, "known_limit": "Against measurements of liquid metals on crystals with a gap, this method's works of separation did worse than predicting no change. They are those of ideal, clean faces, and can be many times the measured ones, above all on diamond, SiC and nitrides.", "warnings": ["Nothing tests how far the two crystals would react in time, or whether this interface could be grown. Other faces, endings or oxygen contents can give very different values."], "substrate": {"formula": "ZrO2", "space_group": "Pca2_1", "lattice_lengths_A": [5.272, 5.064, 5.085], "face": "(210)", "cells_in_the_ending": 1, "outer_planes_before_relaxing": "ZrO, ZrO at 0.3 Å, O₃ at 0.7 Å, O₂ at 1.1 Å", "on_the_relaxed_bare_face": "each element's outermost atom lies at a depth of 0.0 Å for O and 0.7 Å for Zr", "hse06_gap_eV": 5.5, "r2scan_rvv10_gap_without_spin_orbit_coupling_eV": 4.39, "spin_orbit_coupling_included": true, "bare_ionisation_energy_eV": 7.57, "bare_electron_affinity_eV": 2.07}, "film": {"formula": "Ni2Ge", "space_group": "Pnma", "lattice_lengths_A": [5.055, 3.787, 7.165], "face": "(001)", "cells_in_the_ending": 1, "outer_planes_before_relaxing": "Ni, Ni at 0.6 Å, Ge at 1.3 Å, Ni at 1.7 Å", "on_the_relaxed_bare_face": "each element's outermost atom lies at a depth of 0.0 Å for Ni and 0.6 Å for Ge", "note": "The lattice lengths are the unstrained crystal's, and the bare levels the strained film's.", "bare_work_function_eV": 4.77}, "fit": "3 cells of Ni₂Ge(001) on 1 of ZrO₂(210), with [100] along [001], in 58.1 Å² and 168 atoms; the film is strained by +0.6% and +0.5% in the plane and −0.3% along its normal", "values": {"electron_barrier_eV": 1.77, "hole_barrier_eV": 3.73, "work_of_separation_J_per_m2": 1.58, "shortest_distance_across_A": 1.93, "interface_dipole_eV": 0.93}, "standard_errors": {}, "definitions": {"electron_barrier_eV": "The substrate's conduction edge less the Fermi level.", "hole_barrier_eV": "The Fermi level less the substrate's valence edge.", "work_of_separation_J_per_m2": "The energy to part the interface into two relaxed slabs, with the film still strained.", "shortest_distance_across_A": "The shortest distance between an atom of the substrate and one of the film.", "interface_dipole_eV": "How far joining raises the film's levels against the substrate's, from where a common vacuum level puts them."}, "search": ["the learned potential PET-MAD, with D3's dispersion, relaxed 96 placings of 3 pairs of endings, and has a work of separation of 1.80 J/m² for this one", "ZrO₂ ends, before relaxing and in one cell of its face, in ZrO, ZrO at 0.3 Å, O₃ at 0.7 Å, O₂ at 1.1 Å", "Ni₂Ge ends, before relaxing and in one cell of its face, in Ni, Ni at 0.6 Å, Ge at 1.3 Å, Ni at 1.7 Å"], "other_endings": ["in the same DFT with Ni₂Ge ending in Ni, Ge at 0.4 Å, Ni at 1.1 Å, Ni at 1.7 Å, which ranks 0.18 J/m² behind: electron barrier 2.13 eV, hole barrier 3.37 eV, dipole +0.40 eV and work of separation 1.34 J/m², with a bare work function of 4.60 eV for Ni₂Ge and Ni–O nearest across (its joined cell's furthest atom, of Zr, moved 0.70 Å)", "in the same DFT with Ni₂Ge ending in Ge, Ni at 0.4 Å, Ni at 1.2 Å, Ge at 1.6 Å, which ranks 0.50 J/m² behind: electron barrier 2.09 eV, hole barrier 3.41 eV, dipole +0.75 eV and work of separation 1.08 J/m², with a bare work function of 4.91 eV for Ni₂Ge and Ni–O nearest across (its joined cell's furthest atom, of Ni, moved 1.02 Å)"], "bonding": "shortest distance across 1.93 Å (Ni–O, the film's atom first); contacts within 1.17 times their covalent radii and 0.7 Å of both atoms' shortest: Ni–O 10.3 per nm² at 1.93–2.07 Å, Ni–Zr 5.2 per nm² at 2.57–2.96 Å, Ge–Zr 1.7 per nm² at 3.19 Å", "structure": {"cell_A": [[5.085, 0.0, 0.0], [0.0, 11.418, 0.0], [0.0, 0.0, 46.08]], "symbols": "O Zr Zr O O O O O O Zr Zr O O Zr Zr O O O O O O Zr Zr O O Zr Zr O O O O O O Zr Zr O O Zr Zr O O O O O O Zr Zr O O Zr Zr O O O O O O Zr Zr O O Zr Zr O O O O O O Zr Zr O O Zr Zr O O O O O O Zr Zr O O Zr Zr O O O O O O Zr Zr O Ge Ni Ni Ge Ni Ni Ge Ni Ni Ge Ni Ni Ge Ni Ni Ge Ni Ni Ge Ni Ni Ge Ni Ni Ge Ni Ni Ge Ni Ni Ge Ni Ni Ge Ni Ni Ge Ni Ni Ge Ni Ni Ge Ni Ni Ge Ni Ni Ge Ni Ni Ge Ni Ni Ge Ni Ni Ge Ni Ni Ge Ni Ni Ge Ni Ni Ge Ni Ni Ge Ni Ni", "substrate_atoms": 96, "positions_from_the_learned_potential_A": [[0.91, 6.38, 6.73], [2.08, 5.04, 7.55], [0.16, 10.7, 7.38], [1.18, 0.81, 6.71], [1.36, 9.08, 7.52], [3.96, 8.96, 7.7], [0.93, 3.41, 7.7], [3.45, 3.36, 7.8], [3.49, 0.03, 8.11], [2.28, 1.73, 8.15], [0.13, 7.46, 8.25], [3.49, 6.18, 8.44], [0.96, 10.99, 9.2], [2.65, 9.58, 9.13], [4.88, 3.67, 9.4], [0.99, 5.55, 9.26], [1.15, 2.08, 9.84], [3.71, 1.99, 10.05], [1.34, 8.08, 9.95], [3.89, 8.02, 10.15], [3.23, 4.45, 10.46], [2.62, 6.39, 10.49], [5.04, 0.49, 10.8], [3.32, 10.7, 10.76], [0.66, 3.89, 11.49], [2.47, 2.77, 11.56], [0.02, 8.29, 11.83], [0.74, 10.19, 11.84], [1.27, 6.56, 12.14], [3.81, 6.48, 12.31], [1.27, 1.2, 12.32], [3.81, 1.11, 12.49], [3.25, 8.91, 12.77], [2.55, 10.82, 12.8], [0.01, 4.96, 13.08], [3.25, 3.83, 13.1], [0.71, 8.34, 13.87], [2.55, 7.21, 13.89], [0.01, 1.35, 14.17], [0.71, 3.26, 14.2], [1.27, 11.06, 14.48], [3.81, 10.97, 14.65], [1.27, 5.69, 14.66], [3.81, 5.61, 14.83], [3.25, 1.98, 15.11], [2.55, 3.9, 15.13], [0.01, 9.46, 15.42], [3.25, 8.33, 15.44], [0.71, 1.41, 16.21], [2.55, 0.28, 16.22], [0.01, 5.84, 16.51], [0.71, 7.75, 16.54], [1.27, 4.13, 16.82], [3.81, 4.04, 16.98], [1.27, 10.18, 17.0], [3.81, 10.1, 17.16], [3.25, 6.47, 17.45], [2.55, 8.39, 17.47], [0.01, 2.53, 17.76], [3.25, 1.4, 17.78], [0.71, 5.9, 18.55], [2.55, 4.77, 18.56], [0.01, 10.33, 18.85], [0.71, 0.83, 18.88], [1.27, 8.62, 19.16], [3.81, 8.54, 19.32], [1.27, 3.26, 19.34], [3.8, 3.16, 19.55], [3.27, 10.97, 19.82], [2.55, 1.44, 19.8], [5.06, 7.0, 20.06], [3.24, 5.86, 20.15], [0.75, 10.44, 20.92], [2.52, 9.28, 20.86], [0.06, 3.34, 21.16], [0.69, 5.27, 21.21], [1.35, 1.68, 21.53], [3.87, 1.61, 21.74], [1.21, 7.76, 21.61], [3.75, 7.73, 21.77], [3.48, 4.11, 22.37], [2.45, 6.04, 22.14], [0.06, 0.12, 22.53], [3.39, 10.28, 22.5], [0.84, 3.41, 23.2], [2.63, 2.3, 23.36], [4.93, 7.93, 23.44], [0.8, 9.76, 23.59], [1.04, 6.33, 23.76], [3.6, 6.3, 23.79], [1.38, 0.79, 24.03], [3.89, 0.72, 24.27], [3.39, 8.59, 24.82], [2.59, 10.44, 24.41], [4.77, 4.75, 24.14], [3.16, 3.63, 24.95], [2.73, 6.27, 39.37], [0.11, 6.27, 38.92], [3.54, 4.36, 38.2], [0.85, 4.36, 37.88], [2.03, 6.27, 37.03], [4.55, 6.27, 36.5], [3.25, 4.36, 35.85], [0.91, 4.36, 35.48], [2.64, 6.27, 34.58], [0.32, 6.26, 34.22], [4.09, 4.37, 33.55], [1.55, 4.37, 32.94], [2.86, 6.26, 32.27], [0.1, 6.28, 31.88], [3.47, 4.37, 31.06], [0.71, 4.38, 30.67], [2.02, 6.28, 29.95], [4.56, 6.3, 29.41], [3.23, 4.38, 28.75], [0.89, 4.43, 28.38], [2.77, 6.24, 27.44], [0.45, 6.23, 26.85], [4.18, 4.26, 26.59], [1.73, 4.21, 26.13], [2.73, 10.07, 39.37], [0.11, 10.07, 38.92], [3.54, 8.17, 38.2], [0.85, 8.17, 37.88], [2.03, 10.07, 37.03], [4.55, 10.07, 36.5], [3.25, 8.17, 35.85], [0.91, 8.17, 35.48], [2.64, 10.08, 34.58], [0.32, 10.07, 34.22], [4.09, 8.18, 33.55], [1.55, 8.18, 32.94], [2.86, 10.07, 32.27], [0.1, 10.08, 31.88], [3.46, 8.17, 31.01], [0.72, 8.18, 30.63], [2.06, 10.06, 29.92], [4.61, 10.04, 29.38], [3.28, 8.19, 28.62], [0.93, 8.16, 28.3], [2.74, 10.13, 27.37], [0.45, 10.15, 26.85], [4.32, 8.22, 26.46], [1.85, 8.15, 26.08], [2.73, 2.46, 39.37], [0.11, 2.46, 38.92], [3.54, 0.56, 38.2], [0.85, 0.56, 37.88], [2.03, 2.46, 37.03], [4.55, 2.46, 36.5], [3.25, 0.56, 35.85], [0.91, 0.55, 35.48], [2.64, 2.46, 34.58], [0.32, 2.46, 34.22], [4.09, 0.57, 33.55], [1.55, 0.57, 32.94], [2.86, 2.46, 32.27], [0.1, 2.47, 31.88], [3.46, 0.55, 31.01], [0.73, 0.55, 30.66], [2.01, 2.47, 30.0], [4.57, 2.47, 29.43], [3.39, 0.52, 28.64], [1.01, 0.52, 28.37], [2.71, 2.42, 27.57], [0.36, 2.43, 27.1], [4.06, 0.6, 26.29], [1.53, 0.72, 26.05]], "relaxed_positions_A": [[0.91, 6.38, 6.73], [2.08, 5.04, 7.55], [0.16, 10.7, 7.38], [1.18, 0.81, 6.71], [1.36, 9.08, 7.52], [3.96, 8.96, 7.7], [0.93, 3.41, 7.7], [3.45, 3.36, 7.8], [3.49, 0.03, 8.11], [2.28, 1.73, 8.15], [0.13, 7.46, 8.25], [3.49, 6.18, 8.44], [0.96, 10.99, 9.2], [2.65, 9.58, 9.13], [4.88, 3.67, 9.4], [0.99, 5.55, 9.26], [1.15, 2.08, 9.84], [3.71, 1.99, 10.05], [1.34, 8.08, 9.95], [3.89, 8.02, 10.15], [3.23, 4.45, 10.46], [2.62, 6.39, 10.49], [5.04, 0.49, 10.8], [3.32, 10.7, 10.76], [0.66, 3.89, 11.49], [2.47, 2.77, 11.56], [0.02, 8.29, 11.83], [0.74, 10.19, 11.84], [1.27, 6.56, 12.14], [3.81, 6.48, 12.31], [1.27, 1.2, 12.32], [3.81, 1.11, 12.49], [3.25, 8.91, 12.77], [2.55, 10.82, 12.8], [0.01, 4.96, 13.08], [3.25, 3.83, 13.1], [0.71, 8.34, 13.87], [2.55, 7.21, 13.89], [0.01, 1.35, 14.17], [0.71, 3.26, 14.2], [1.27, 11.06, 14.48], [3.81, 10.97, 14.65], [1.27, 5.69, 14.66], [3.81, 5.61, 14.83], [3.25, 1.98, 15.11], [2.55, 3.9, 15.13], [0.01, 9.46, 15.42], [3.25, 8.33, 15.44], [0.71, 1.41, 16.21], [2.55, 0.28, 16.22], [0.01, 5.84, 16.51], [0.71, 7.75, 16.54], [1.27, 4.13, 16.82], [3.81, 4.04, 16.98], [1.27, 10.18, 17.0], [3.81, 10.1, 17.16], [3.25, 6.47, 17.45], [2.55, 8.39, 17.47], [0.01, 2.53, 17.76], [3.25, 1.4, 17.78], [0.71, 5.9, 18.55], [2.55, 4.77, 18.56], [0.01, 10.33, 18.85], [0.71, 0.83, 18.88], [1.27, 8.62, 19.16], [3.81, 8.54, 19.32], [1.27, 3.26, 19.34], [3.81, 3.15, 19.53], [3.27, 10.97, 19.79], [2.55, 1.45, 19.83], [5.06, 7.0, 20.08], [3.23, 5.85, 20.14], [0.74, 10.44, 20.9], [2.53, 9.29, 20.88], [0.05, 3.33, 21.18], [0.68, 5.27, 21.2], [1.34, 1.67, 21.52], [3.85, 1.61, 21.73], [1.22, 7.76, 21.61], [3.76, 7.72, 21.77], [3.47, 4.1, 22.36], [2.45, 6.03, 22.16], [0.06, 0.12, 22.54], [3.38, 10.28, 22.49], [0.83, 3.4, 23.19], [2.63, 2.31, 23.39], [4.94, 7.93, 23.48], [0.8, 9.76, 23.59], [1.05, 6.32, 23.75], [3.61, 6.28, 23.8], [1.38, 0.79, 24.03], [3.89, 0.73, 24.26], [3.38, 8.58, 24.78], [2.59, 10.45, 24.43], [4.79, 4.75, 24.17], [3.16, 3.66, 24.94], [2.75, 6.27, 39.37], [0.13, 6.27, 38.92], [3.56, 4.37, 38.2], [0.87, 4.37, 37.88], [2.05, 6.27, 37.03], [4.57, 6.27, 36.5], [3.28, 4.37, 35.85], [0.93, 4.37, 35.49], [2.66, 6.28, 34.59], [0.34, 6.27, 34.22], [4.12, 4.38, 33.55], [1.57, 4.38, 32.94], [2.88, 6.27, 32.27], [0.12, 6.29, 31.89], [3.48, 4.38, 31.07], [0.72, 4.39, 30.67], [2.03, 6.29, 29.96], [4.57, 6.3, 29.39], [3.2, 4.39, 28.77], [0.87, 4.41, 28.37], [2.78, 6.25, 27.41], [0.44, 6.25, 26.89], [4.16, 4.28, 26.62], [1.71, 4.26, 26.12], [2.75, 10.08, 39.37], [0.13, 10.08, 38.92], [3.56, 8.18, 38.2], [0.87, 8.18, 37.88], [2.05, 10.08, 37.03], [4.57, 10.08, 36.5], [3.28, 8.18, 35.85], [0.93, 8.17, 35.49], [2.66, 10.08, 34.59], [0.34, 10.08, 34.22], [4.12, 8.19, 33.55], [1.57, 8.19, 32.94], [2.88, 10.08, 32.27], [0.12, 10.09, 31.89], [3.47, 8.18, 31.02], [0.72, 8.19, 30.64], [2.05, 10.06, 29.95], [4.6, 10.06, 29.35], [3.24, 8.19, 28.64], [0.88, 8.17, 28.3], [2.72, 10.14, 27.38], [0.4, 10.15, 26.88], [4.28, 8.22, 26.46], [1.83, 8.17, 26.09], [2.75, 2.47, 39.37], [0.13, 2.47, 38.92], [3.56, 0.57, 38.2], [0.87, 0.56, 37.88], [2.05, 2.47, 37.03], [4.57, 2.47, 36.5], [3.28, 0.57, 35.85], [0.93, 0.56, 35.49], [2.66, 2.47, 34.59], [0.34, 2.46, 34.22], [4.12, 0.57, 33.55], [1.57, 0.57, 32.94], [2.88, 2.46, 32.27], [0.12, 2.48, 31.89], [3.48, 0.56, 31.02], [0.74, 0.56, 30.66], [2.03, 2.48, 30.02], [4.57, 2.48, 29.39], [3.36, 0.54, 28.66], [0.99, 0.55, 28.37], [2.69, 2.43, 27.55], [0.34, 2.44, 27.05], [4.01, 0.61, 26.32], [1.49, 0.69, 26.05]], "largest_force_eV_per_A": 0.015}, "run_times": ["structure search with the learned potential PET-MAD and D3 (168 atoms): 547 s on 16 vCPUs (Intel Xeon).", "r²SCAN+rVV10 potentials and edges of a bulk crystal in our DFT code (12 atoms): 8 s on 16 vCPUs (Intel Xeon).", "HSE06 band edges of a bulk crystal in our DFT code (12 atoms): 8 s on 16 vCPUs (AMD EPYC).", "r²SCAN+rVV10 relaxation of a slab in our DFT code, 7 runs (72 to 168 atoms): 96 to 1,940 s each on 16 vCPUs (AMD EPYC, Intel Xeon).", "r²SCAN+rVV10 single point of a slab in our DFT code, 3 runs (168 atoms): 205 to 477 s each on 60 vCPUs (AMD EPYC, Intel Xeon).", "r²SCAN+rVV10 single point of a slab in our DFT code, 4 runs (72 to 96 atoms): 136 to 230 s each on 16 vCPUs (Intel Xeon)."]}